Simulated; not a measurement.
{"formula": "SrAu10In2", "space_group": "Fmmm", "property": "orbital make-up of the electronic states", "method": {"name": "r²SCAN, with Löwdin's projections of the states", "program": "our DFT code", "known_error": "In our tests on 61 crystals, our DFT code and VASP agreed within 0.05 eV on a centre and 1 point on a share nine times in ten, but another choice of orbitals often changes a share by 10 to 60% of itself, and typically moves a centre by 0.1 eV, or by 0.3 for an early metal's d and 0.7 for a metal's p."}, "notes": ["Our DFT code projects the states on free atoms' orbitals, made orthogonal by Löwdin's method, and our own script averages over energy, so counts and shares are approximate.", "A shell's centre is the mean energy of the middle 80% of its filled states, over all its element's atoms, and its marks are the means around their 10% and 90% points. Its count includes its share of the bonds, so a formally empty shell has one too.", "Energies are from the Fermi level, and states are counted down to −12 eV, or −17 for In 5s and In 5p. A shell may have gaps between its marks, so its centre is a mean and needn't be a level. Weight in a distant band can pull a mark far out, and the centre too.", "Densities of states are of both spins, and are converged to about 5%, except beside narrow peaks and in dips. Those at the Fermi level are averaged over about 0.1 eV, so beside a steep edge they take in its tail.", "The empty d shell of Sr is projected on for the shares, and not for the counts.", "The d shell of Sr is wide enough to take in part of the neighbours' states, so its weight at the Fermi level can be too high.", "These states are calculated without spin–orbit coupling, which would split Au 5d and In 5p."], "caution": "Some of these results are doubtful; see the notes after them.", "values": {"filled_shells": {"Au 5d": {"electrons_per_atom": 9.8, "centre_eV": -4.44, "lower_mark_eV": -6.2, "upper_mark_eV": -2.8}, "In 5s": {"electrons_per_atom": 1.2, "centre_eV": -6.63, "lower_mark_eV": -9.5, "upper_mark_eV": -1.2}, "In 5p": {"electrons_per_atom": 2.5, "centre_eV": -4.13, "lower_mark_eV": -7.8, "upper_mark_eV": -0.8}}, "states_at_the_fermi_level_per_eV_per_atom": 0.28, "mean_states_per_eV_per_atom_in_ranges_from_the_fermi_level": {"−1.5 to 0 eV": 0.27, "−0.3 to 0 eV": 0.25, "0 to 0.3 eV": 0.28, "0 to 1.5 eV": 0.33}, "shares_at_the_fermi_level_percent": {"Au 5d": 20, "In 5p": 18, "In 5s": 8, "Sr 4d": 7, "the rest": 47}, "states_at_the_fermi_level_per_eV_per_atom_of_its_element": {"Sr 4d": 0.26, "Au 5d": 0.072, "In 5s": 0.14, "In 5p": 0.32}}, "structure": {"cell": {"a": 5.879, "b": 12.657, "c": 14.123}, "sites": [["Sr", "4a", 0, 0, 0], ["Au", "8e", 0.25, 0.25, 0], ["Au", "16m", 0, 0.1092, 0.3918], ["Au", "16m", 0, 0.1732, 0.1681], ["In", "8d", 0.25, 0, 0.25]], "relaxed_in": "r²SCAN", "starting_structure": "a guess, made by putting other elements into a known structure and scaling its cell"}, "ground_state": {"method": "r²SCAN", "program": "our DFT code", "energy_above_hull_meV_per_atom": 62, "magnetic_order": "none"}, "notes_on_the_results": {"notes": ["Within 1.5 eV of the Fermi level the density of states, per eV and atom and averaged over about 0.1 eV, is highest (0.38) at +0.75 eV. Within 1.5 eV of the Fermi level it is lowest (0.23) at −0.30 eV.", "The rest of the states lies in shells that aren't named, such as most elements' outer s, or in no orbital, as between the atoms. At the Fermi level it is so large that the named shells are a poor description. Most metals' empty p shells aren't projected on, so their neighbours' counts and shares take in part of that weight."]}, "run_times": {"this_property": ["Our DFT code, r²SCAN single point with density of states, 2 runs (13 atoms, 7×7×7 k-mesh, 13×13×13 k-mesh for the density of states): 1.9 to 2.0 min each on 16 vCPUs (Intel Xeon).", "Of these, the runs added for the analysis of the shells (methods run: r²SCAN) used 30 vCPU-minutes.", "Of these, the runs added for the analysis of the Fermi level (methods run: r²SCAN) used 33 vCPU-minutes.", "A calculation may also rest on runs that weren't added for it."]}}